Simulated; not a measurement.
{"material": "F-43m CdSe(110) on P2/c InNbO₄(110)", "family": "junctions of semiconductors and insulators", "design": {"substrate": "InNbO4", "film": "CdSe F-43m", "fit": 1}, "method": "One abrupt interface between two stoichiometric slabs in vacuum, at 0 K, with the film strained to the substrate. Indices are on the axes of each space group's standard setting. Each crystal was relaxed beforehand in r²SCAN+rVV10 in VASP. The learned potential PET-MAD ranked its faces and endings, and with D3 chose the arrangement, and but for magnetic metals and some other magnets set the film's thinning and inner displacements and each slab's far face, which DFT holds as they are. r²SCAN+rVV10 in our DFT code (PAW, 480 eV, dipole correction) relaxed up to 6 Å on each side of the interface, and the same atoms of each slab alone, for up to three pairs of endings. The values are those of the pair with the highest work of separation less the cost of its two cuts, which is the potential's less what the bare slabs gain in DFT. Band edges are those of the unstrained bulk crystals in HSE06, plus any spin–orbit shift from r²SCAN in VASP, lined up by the atoms' potentials in each slab's middle, and followed to the interface along any field there.", "check_against_measurements": {"summary": "The valence offsets were compared with published measurements on 103 pairs, whatever face was measured, and the conduction offsets on 40, many of them derived from measured gaps. They were 0.91 and 0.93 eV off (root mean square). Half of the valence offsets were within 0.38 eV, but 19 missed by over 1 eV, and the worst by 3.9 eV. Sorted afterwards, those with a face that is said to be made neutral by a partly filled plane, or with a warning of a field, did no better than predicting no change, and those with a gap of over 6 eV were about 1.2 eV off. The work and the dipole are unchecked. About a fifth of the library was added after this comparison: most of its magnets, ordered alloys and semimetals, every crystal of over 24 atoms, and those with Pr, Nd or a noble gas.", "properties": {"valence offset": {"bar": "missed, with a mean error in a change of 0.92 eV, against a bar of 0.35 and 1.76 for predicting no change", "least_change_taken_as_resolved": "0.95 eV"}, "conduction offset": {"bar": "missed, with a mean error in a change of 0.70 eV, against a bar of 0.35 and 1.42 for predicting no change", "least_change_taken_as_resolved": "0.95 eV"}}}, "known_limit": "Our DFT code often warns that a k-mesh, which is shifted off Γ, lacks the crystal's symmetry. For 107 bulk crystals with that warning, the HSE06 gaps were within 0.1 eV of VASP's. Its effect on the slabs is untested.", "warnings": ["Nothing tests how far the two crystals would react in time, or whether this interface could be grown. Other faces, endings or oxygen contents can give very different values."], "substrate": {"formula": "InNbO4", "space_group": "P2/c", "lattice_lengths_A": [4.849, 5.783, 5.146], "face": "(110)", "cells_in_the_ending": 1, "outer_planes_before_relaxing": "InNbO₂, O₂ at 0.8 Å, O₂ at 2.0 Å, InNbO₂ at 2.7 Å", "on_the_relaxed_bare_face": "each element's outermost atom lies at a depth of 0.0 Å for O, 0.6 Å for In and 0.7 Å for Nb", "hse06_gap_eV": 4.87, "r2scan_rvv10_gap_without_spin_orbit_coupling_eV": 3.82, "spin_orbit_coupling_included": true, "bare_ionisation_energy_eV": 8.07, "bare_electron_affinity_eV": 3.2}, "film": {"formula": "CdSe", "space_group": "F-43m", "lattice_lengths_A": [6.111, 6.111, 6.111], "face": "(110)", "cells_in_the_ending": 1, "outer_planes_before_relaxing": "CdSe, CdSe at 2.2 Å", "on_the_relaxed_bare_face": "each element's outermost atom lies at a depth of 0.0 Å for Se and 0.7 Å for Cd", "note": "The lattice lengths are the unstrained crystal's, and the bare levels the strained film's.", "hse06_gap_eV": 1.39, "r2scan_rvv10_gap_without_spin_orbit_coupling_eV": 1.01, "spin_orbit_coupling_included": true, "bare_ionisation_energy_eV": 6.16, "bare_electron_affinity_eV": 4.77}, "fit": "3 cells of CdSe(110) on 2 of InNbO₄(110), with [1-1-2] along [1-10], in 77.7 Å² and 186 atoms; the film is strained by +0.9% and −2.9% in the plane and +1.0% along its normal", "values": {"valence_offset_eV": 1.91, "conduction_offset_eV": -1.57, "work_of_separation_J_per_m2": 0.53, "shortest_distance_across_A": 2.23, "interface_dipole_eV": -0.0, "alignment": "straddling (type I), with the lower conduction edge in CdSe and the higher valence edge in CdSe"}, "standard_errors": {}, "definitions": {"valence_offset_eV": "The film's valence edge less the substrate's.", "conduction_offset_eV": "The film's conduction edge less the substrate's.", "work_of_separation_J_per_m2": "The energy to part the interface into two relaxed slabs, with the film still strained.", "shortest_distance_across_A": "The shortest distance between an atom of the substrate and one of the film.", "interface_dipole_eV": "How far joining raises the film's levels against the substrate's, from where a common vacuum level puts them."}, "search": ["the learned potential PET-MAD, with D3's dispersion, relaxed 32 placings, and has a work of separation of 0.51 J/m² for this one", "InNbO₄ ends, before relaxing and in one cell of its face, in InNbO₂, O₂ at 0.8 Å, O₂ at 2.0 Å, InNbO₂ at 2.7 Å", "CdSe ends, before relaxing and in one cell of its face, in CdSe, CdSe at 2.2 Å"], "other_endings": [], "bonding": "shortest distance across 2.23 Å (Cd–O, the film's atom first); contacts within 1.17 times their covalent radii and 0.7 Å of both atoms' shortest: Cd–O 3.9 per nm² at 2.23–2.36 Å, Se–In 2.6 per nm² at 2.62–2.85 Å, Se–Nb 1.3 per nm² at 3.07 Å", "structure": {"cell_A": [[-0.087, 7.547, 0.0], [-10.293, 0.0, 0.0], [0.0, 0.0, 56.0]], "symbols": "O O Nb In O O O O In Nb O O O O Nb In O O O O In Nb O O O O Nb In O O O O In Nb O O O O Nb In O O O O In Nb O O O O Nb In O O O O In Nb O O O O Nb In O O O O In Nb O O O O Nb In O O O O In Nb O O O O Nb In O O O O In Nb O O O O Nb In O O O O In Nb O O O O Nb In O O O O In Nb O O Cd Se Cd Se Cd Se Cd Se Cd Se Cd Se Cd Se Cd Se Cd Se Cd Se Cd Se Cd Se Cd Se Cd Se Cd Se Cd Se Cd Se Cd Se Cd Se Cd Se Cd Se Cd Se Cd Se Cd Se Cd Se Cd Se Cd Se Cd Se Cd Se Cd Se Cd Se Cd Se Cd Se", "substrate_atoms": 120, "positions_from_the_learned_potential_A": [[-3.39, 4.56, 6.96], [-3.86, 1.05, 6.9], [-3.87, 2.82, 7.61], [-3.61, 6.58, 7.53], [-0.44, 3.19, 8.02], [-1.75, 7.21, 8.16], [-3.0, 2.55, 9.24], [-4.62, 6.24, 9.33], [-1.17, 3.42, 9.95], [-1.14, 7.19, 9.88], [-0.33, 1.37, 10.13], [-2.09, 5.29, 10.16], [-2.71, 0.0, 10.95], [-4.52, 3.93, 11.02], [-3.73, 5.63, 11.23], [-3.72, 1.82, 11.24], [-0.2, 6.62, 11.74], [-1.95, 2.85, 11.91], [-2.97, 5.52, 12.95], [-4.68, 1.75, 13.1], [-1.2, 6.56, 13.6], [-1.16, 2.77, 13.62], [-0.4, 4.48, 13.82], [-2.11, 0.85, 13.86], [-2.78, 3.1, 14.7], [-4.57, 7.02, 14.74], [-3.73, 1.18, 14.94], [-3.77, 4.94, 14.96], [-0.2, 2.2, 15.46], [-2.0, 5.98, 15.61], [-2.97, 1.09, 16.66], [-4.77, 4.87, 16.82], [-1.2, 2.12, 17.32], [-1.24, 5.88, 17.33], [-0.4, 0.05, 17.54], [-2.2, 3.97, 17.57], [-2.86, 6.21, 18.42], [-4.57, 2.59, 18.45], [-3.82, 4.3, 18.66], [-3.77, 0.51, 18.67], [-0.29, 5.31, 19.17], [-2.0, 1.55, 19.33], [-3.03, 4.2, 20.35], [-4.77, 0.45, 20.54], [-1.25, 5.23, 21.03], [-1.23, 1.41, 21.04], [-0.44, 3.1, 21.26], [-2.25, 7.06, 21.31], [-2.86, 1.76, 22.14], [-4.65, 5.72, 22.13], [-3.87, 7.41, 22.42], [-3.89, 3.6, 22.29], [-0.33, 0.75, 23.07], [-2.09, 4.52, 22.89], [-3.23, 7.27, 24.14], [-4.71, 3.84, 24.22], [-1.36, 0.44, 24.9], [-1.14, 4.0, 24.43], [-1.11, 5.59, 25.37], [-1.82, 2.5, 25.25], [-8.54, 4.56, 6.96], [-9.01, 1.05, 6.9], [-9.02, 2.82, 7.61], [-8.75, 6.58, 7.53], [-5.59, 3.19, 8.02], [-6.89, 7.21, 8.16], [-8.15, 2.55, 9.24], [-9.77, 6.24, 9.33], [-6.31, 3.42, 9.95], [-6.29, 7.19, 9.88], [-5.48, 1.37, 10.13], [-7.24, 5.29, 10.16], [-7.85, 0.0, 10.95], [-9.66, 3.93, 11.02], [-8.87, 5.63, 11.23], [-8.86, 1.82, 11.24], [-5.34, 6.62, 11.74], [-7.1, 2.85, 11.91], [-8.12, 5.52, 12.95], [-9.83, 1.75, 13.1], [-6.35, 6.56, 13.6], [-6.3, 2.77, 13.62], [-5.55, 4.48, 13.82], [-7.26, 0.85, 13.86], [-7.92, 3.1, 14.7], [-9.72, 7.02, 14.74], [-8.88, 1.18, 14.94], [-8.92, 4.94, 14.96], [-5.35, 2.2, 15.46], [-7.15, 5.98, 15.61], [-8.12, 1.09, 16.66], [-9.92, 4.87, 16.82], [-6.35, 2.12, 17.32], [-6.39, 5.88, 17.33], [-5.55, 0.05, 17.54], [-7.34, 3.97, 17.57], [-8.01, 6.21, 18.42], [-9.72, 2.59, 18.45], [-8.96, 4.3, 18.66], [-8.92, 0.51, 18.67], [-5.44, 5.31, 19.17], [-7.15, 1.55, 19.33], [-8.16, 4.24, 20.37], [-9.91, 0.44, 20.58], [-6.4, 5.3, 21.01], [-6.39, 1.41, 21.04], [-5.68, 3.16, 21.27], [-7.41, 7.09, 21.33], [-8.01, 1.76, 22.14], [-9.8, 5.7, 22.22], [-9.03, 7.42, 22.51], [-8.9, 3.64, 22.28], [-5.4, 0.89, 22.94], [-7.18, 4.75, 23.05], [-8.25, 7.4, 24.16], [-9.7, 3.53, 24.15], [-6.35, 0.72, 24.78], [-6.34, 4.45, 24.66], [-5.81, 6.24, 25.38], [-7.06, 2.72, 25.11], [-7.21, 2.54, 48.35], [-8.21, 4.79, 49.1], [-7.48, 5.91, 46.85], [-4.86, 5.91, 46.66], [-7.44, 2.17, 44.49], [-8.26, 4.69, 44.58], [-7.51, 5.91, 42.37], [-4.88, 5.9, 42.37], [-7.46, 2.14, 40.18], [-8.29, 4.65, 40.18], [-7.51, 5.91, 38.0], [-4.88, 5.9, 38.0], [-7.46, 2.14, 35.82], [-8.29, 4.65, 35.82], [-7.51, 5.91, 33.63], [-4.88, 5.9, 33.63], [-7.44, 2.2, 31.49], [-8.32, 4.69, 31.44], [-7.46, 5.99, 29.29], [-4.87, 5.61, 29.29], [-7.41, 2.58, 27.46], [-8.23, 4.97, 27.03], [-0.38, 5.06, 48.35], [-1.38, 7.31, 49.1], [-0.56, 0.88, 46.85], [-8.23, 0.88, 46.66], [-0.6, 4.69, 44.49], [-1.43, 7.2, 44.58], [-0.59, 0.88, 42.37], [-8.25, 0.87, 42.37], [-0.63, 4.65, 40.18], [-1.46, 7.16, 40.18], [-0.59, 0.88, 38.0], [-8.25, 0.87, 38.0], [-0.63, 4.65, 35.82], [-1.46, 7.16, 35.82], [-0.59, 0.88, 33.63], [-8.25, 0.87, 33.63], [-0.66, 4.72, 31.49], [-1.48, 7.23, 31.46], [-0.55, 1.2, 29.48], [-8.27, 0.95, 29.31], [-0.47, 5.25, 27.48], [-1.76, 7.52, 27.45], [-3.75, 0.03, 48.35], [-4.75, 2.28, 49.1], [-4.02, 3.39, 46.85], [-1.4, 3.39, 46.66], [-4.06, 7.2, 44.49], [-4.8, 2.17, 44.58], [-4.05, 3.39, 42.37], [-1.42, 3.39, 42.37], [-4.09, 7.17, 40.18], [-4.83, 2.13, 40.18], [-4.05, 3.39, 38.0], [-1.42, 3.39, 38.0], [-4.09, 7.17, 35.82], [-4.83, 2.13, 35.82], [-4.05, 3.39, 33.63], [-1.42, 3.39, 33.63], [-4.11, 7.05, 31.37], [-4.82, 2.02, 31.47], [-4.08, 3.06, 29.17], [-1.49, 3.61, 29.25], [-4.32, 6.74, 26.97], [-4.92, 1.74, 27.02]], "relaxed_positions_A": [[-3.39, 4.56, 6.96], [-3.86, 1.05, 6.9], [-3.87, 2.82, 7.61], [-3.61, 6.58, 7.53], [-0.44, 3.19, 8.02], [-1.75, 7.21, 8.16], [-3.0, 2.55, 9.24], [-4.62, 6.24, 9.33], [-1.17, 3.42, 9.95], [-1.14, 7.19, 9.88], [-0.33, 1.37, 10.13], [-2.09, 5.29, 10.16], [-2.71, 0.0, 10.95], [-4.52, 3.93, 11.02], [-3.73, 5.63, 11.23], [-3.72, 1.82, 11.24], [-0.2, 6.62, 11.74], [-1.95, 2.85, 11.91], [-2.97, 5.52, 12.95], [-4.68, 1.75, 13.1], [-1.2, 6.56, 13.6], [-1.16, 2.77, 13.62], [-0.4, 4.48, 13.82], [-2.11, 0.85, 13.86], [-2.78, 3.1, 14.7], [-4.57, 7.02, 14.74], [-3.73, 1.18, 14.94], [-3.77, 4.94, 14.96], [-0.2, 2.2, 15.46], [-2.0, 5.98, 15.61], [-2.97, 1.09, 16.66], [-4.77, 4.87, 16.82], [-1.2, 2.12, 17.32], [-1.24, 5.88, 17.33], [-0.4, 0.05, 17.54], [-2.2, 3.97, 17.57], [-2.86, 6.21, 18.42], [-4.57, 2.59, 18.45], [-3.82, 4.3, 18.66], [-3.77, 0.51, 18.67], [-0.29, 5.31, 19.17], [-2.0, 1.55, 19.33], [-3.03, 4.19, 20.35], [-4.77, 0.44, 20.53], [-1.25, 5.23, 21.04], [-1.24, 1.4, 21.04], [-0.44, 3.1, 21.26], [-2.26, 7.06, 21.31], [-2.86, 1.76, 22.14], [-4.65, 5.72, 22.14], [-3.87, 7.41, 22.43], [-3.89, 3.6, 22.3], [-0.34, 0.75, 23.05], [-2.1, 4.53, 22.91], [-3.23, 7.28, 24.15], [-4.72, 3.83, 24.23], [-1.35, 0.44, 24.9], [-1.15, 3.99, 24.44], [-1.12, 5.57, 25.39], [-1.85, 2.49, 25.25], [-8.54, 4.56, 6.96], [-9.01, 1.05, 6.9], [-9.02, 2.82, 7.61], [-8.75, 6.58, 7.53], [-5.59, 3.19, 8.02], [-6.89, 7.21, 8.16], [-8.15, 2.55, 9.24], [-9.77, 6.24, 9.33], [-6.31, 3.42, 9.95], [-6.29, 7.19, 9.88], [-5.48, 1.37, 10.13], [-7.24, 5.29, 10.16], [-7.85, 0.0, 10.95], [-9.66, 3.93, 11.02], [-8.87, 5.63, 11.23], [-8.86, 1.82, 11.24], [-5.34, 6.62, 11.74], [-7.1, 2.85, 11.91], [-8.12, 5.52, 12.95], [-9.83, 1.75, 13.1], [-6.35, 6.56, 13.6], [-6.3, 2.77, 13.62], [-5.55, 4.48, 13.82], [-7.26, 0.85, 13.86], [-7.92, 3.1, 14.7], [-9.72, 7.02, 14.74], [-8.88, 1.18, 14.94], [-8.92, 4.94, 14.96], [-5.35, 2.2, 15.46], [-7.15, 5.98, 15.61], [-8.12, 1.09, 16.66], [-9.92, 4.87, 16.82], [-6.35, 2.12, 17.32], [-6.39, 5.88, 17.33], [-5.55, 0.05, 17.54], [-7.34, 3.97, 17.57], [-8.01, 6.21, 18.42], [-9.72, 2.59, 18.45], [-8.96, 4.3, 18.66], [-8.92, 0.51, 18.67], [-5.44, 5.31, 19.17], [-7.15, 1.55, 19.33], [-8.17, 4.23, 20.36], [-9.91, 0.43, 20.58], [-6.4, 5.29, 21.02], [-6.39, 1.41, 21.05], [-5.68, 3.16, 21.26], [-7.42, 7.09, 21.32], [-8.01, 1.76, 22.14], [-9.79, 5.69, 22.23], [-9.04, 7.42, 22.5], [-8.91, 3.64, 22.3], [-5.41, 0.9, 22.93], [-7.18, 4.74, 23.05], [-8.26, 7.41, 24.16], [-9.72, 3.51, 24.17], [-6.36, 0.73, 24.78], [-6.35, 4.45, 24.67], [-5.83, 6.24, 25.37], [-7.09, 2.73, 25.13], [-7.21, 2.55, 48.36], [-8.21, 4.8, 49.11], [-7.48, 5.91, 46.86], [-4.86, 5.91, 46.67], [-7.43, 2.18, 44.5], [-8.26, 4.69, 44.59], [-7.5, 5.91, 42.37], [-4.87, 5.91, 42.37], [-7.46, 2.14, 40.19], [-8.29, 4.65, 40.19], [-7.5, 5.91, 38.01], [-4.87, 5.91, 38.01], [-7.46, 2.14, 35.83], [-8.29, 4.65, 35.83], [-7.5, 5.91, 33.64], [-4.87, 5.91, 33.64], [-7.44, 2.19, 31.5], [-8.31, 4.69, 31.46], [-7.45, 5.98, 29.31], [-4.86, 5.63, 29.29], [-7.42, 2.55, 27.45], [-8.23, 4.96, 27.05], [-0.38, 5.06, 48.36], [-1.38, 7.31, 49.11], [-0.56, 0.88, 46.86], [-8.23, 0.88, 46.67], [-0.6, 4.69, 44.5], [-1.43, 7.2, 44.59], [-0.58, 0.88, 42.37], [-8.25, 0.88, 42.37], [-0.63, 4.65, 40.19], [-1.46, 7.16, 40.19], [-0.58, 0.88, 38.01], [-8.25, 0.88, 38.01], [-0.63, 4.65, 35.83], [-1.46, 7.16, 35.83], [-0.58, 0.88, 33.64], [-8.25, 0.88, 33.64], [-0.66, 4.73, 31.51], [-1.48, 7.23, 31.47], [-0.54, 1.22, 29.51], [-8.26, 0.94, 29.33], [-0.47, 5.29, 27.5], [-1.76, 7.55, 27.46], [-3.75, 0.03, 48.36], [-4.75, 2.28, 49.11], [-4.02, 3.4, 46.86], [-1.4, 3.4, 46.67], [-4.06, 7.21, 44.5], [-4.8, 2.17, 44.59], [-4.04, 3.4, 42.37], [-1.42, 3.39, 42.37], [-4.09, 7.17, 40.19], [-4.83, 2.13, 40.19], [-4.04, 3.4, 38.01], [-1.42, 3.39, 38.01], [-4.09, 7.17, 35.83], [-4.83, 2.13, 35.83], [-4.04, 3.4, 33.64], [-1.42, 3.39, 33.64], [-4.11, 7.05, 31.38], [-4.81, 2.03, 31.48], [-4.08, 3.08, 29.17], [-1.48, 3.62, 29.26], [-4.32, 6.75, 26.95], [-4.92, 1.76, 27.02]], "largest_force_eV_per_A": 0.056}, "run_times": ["structure search with the learned potential PET-MAD and D3 (186 atoms): 741 s on 16 vCPUs (AMD EPYC).", "r²SCAN+rVV10 potentials and edges of a bulk crystal in our DFT code, 2 runs (2 to 12 atoms): 6 to 7 s each on 16 vCPUs (AMD EPYC, Intel Xeon).", "HSE06 band edges of a bulk crystal in our DFT code, 2 runs (2 to 12 atoms): 10 to 11 s each on 16 vCPUs (AMD EPYC, Intel Xeon).", "r²SCAN+rVV10 relaxation of a slab in our DFT code, 3 runs (66 to 186 atoms): 57 to 215 s each on 16 vCPUs (AMD EPYC).", "r²SCAN+rVV10 single point of a slab in our DFT code, 3 runs (66 to 186 atoms): 67 to 316 s each on 16 vCPUs (AMD EPYC, Intel Xeon)."]}